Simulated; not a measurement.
{"formula": "PS2", "space_group": "P2_1", "property": "band gap", "method": {"name": "HSE06, without phonons or spin–orbit coupling, but for the values that name the coupling", "program": "dft", "known_error": "In our tests on 150 semiconductors to which it gave 1 to 4 eV, HSE06 missed the measured gap by 0.3 eV on average, and was up to about 1 eV too narrow in ionic ones."}, "notes": ["Coordinates of k are in the reciprocal axes of the conventional cell."], "caution": "The crystal's structure or ground state is in some doubt; see the notes after the results.", "structure": {"cell": {"a": 7.244, "b": 9.96, "c": 7.692, "beta": 105.82}, "sites": [["P", "2a", 0.0923, 0, 0.3913], ["P", "2a", 0.0988, 0.5075, 0.1472], ["P", "2a", 0.2035, 0.2933, 0.9139], ["P", "2a", 0.3877, 0.309, 0.4614], ["S", "2a", -0.0089, 0.7993, 0.352], ["S", "2a", 0.0223, 0.3011, 0.0986], ["S", "2a", 0.2625, 0.9768, 0.6641], ["S", "2a", 0.2815, 0.4998, 0.9665], ["S", "2a", 0.2848, 0.509, 0.4173], ["S", "2a", 0.2951, 0.0108, 0.2334], ["S", "2a", 0.4069, 0.7947, 0.6918], ["S", "2a", 0.4451, 0.831, 0.2643]], "relaxed_in": "r²SCAN+rVV10", "starting_structure": "a guess, made by putting other elements into another crystal's structure, and relaxing or resizing it with learned potentials"}, "values": {"band_gap_eV": 2.37, "gap_type": "direct", "valence_top_at": "Γ", "conduction_bottom_at": "Γ", "least_direct_gap_eV": 2.37, "band_gap_with_spin_orbit_eV": 2.37}, "ground_state": {"method": "r²SCAN+rVV10", "program": "dft", "energy_above_hull_meV_per_atom": 98, "band_gap_eV": 1.67, "magnetic_order": "none"}, "notes_on_the_results": {"notes": ["The valence bands are as high at a point near k = (0.12, 0, −0.12), to within 0.01 eV.", "Spin–orbit coupling doesn't change the gap in r²SCAN on this structure, and so is taken not to change HSE06's.", "The remaining notes are on the crystal's structure and ground state.", "Learned potentials relaxed some other structures of this formula and put them higher, and DFT didn't calculate them, so one may still be lower."]}, "run_times": {"this_property": ["HSE06 single point with band energies (24 atoms, 20 k-points, bands at 7 k-points): 16 s on 32 vCPUs (AMD EPYC).", "r²SCAN single point (24 atoms, 20 k-points): 20 s on 4 vCPUs (Intel Xeon).", "r²SCAN single point (24 atoms, 72 k-points): 8 s on 16 vCPUs (AMD EPYC).", "r²SCAN single point with band energies, 2 runs (24 atoms, 20 k-points): 12 s (bands at 15 k-points) and 16 s (bands at 64 k-points) on 16 vCPUs.", "r²SCAN+SOC single point with band energies (24 atoms, 20 k-points, with a search for the band edges over many further k-points): 1.7 min on 16 vCPUs (AMD EPYC).", "Together these used 46 vCPU-minutes.", "Of these, the runs added for a study of the band edges with spin–orbit coupling (methods run: r²SCAN, r²SCAN+SOC) used 38 vCPU-minutes.", "A calculation may also rest on runs that weren't added for it."]}}